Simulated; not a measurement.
{"formula": "LaPdPtSb2", "space_group": "P4/nmm", "property": "orbital make-up of the electronic states", "method": {"name": "r²SCAN, with Löwdin's projections of the states", "program": "our DFT code", "known_error": "In our tests on 61 crystals, our DFT code and VASP agreed within 0.05 eV on a centre and 1 point on a share nine times in ten, but another choice of orbitals often changes a share by 10 to 60% of itself, and typically moves a centre by 0.1 eV, or by 0.3 for an early metal's d and 0.7 for a metal's p."}, "notes": ["Our DFT code projects the states on free atoms' orbitals, made orthogonal by Löwdin's method, and our own script averages over energy, so counts and shares are approximate.", "A shell's centre is the mean energy of the middle 80% of its filled states, over all its element's atoms, and its marks are the means around their 10% and 90% points. Its count includes its share of the bonds, so a formally empty shell has one too.", "Energies are from the Fermi level, and states are counted down to −12 eV, or −17 for La 5d, Sb 5s and Sb 5p. A shell may have gaps between its marks, so its centre is a mean and needn't be a level. Weight in a distant band can pull a mark far out, and the centre too.", "Densities of states are of both spins, and are converged to about 5%, except beside narrow peaks and in dips. Those at the Fermi level are averaged over about 0.1 eV, so beside a steep edge they take in its tail.", "The rest of the states lies in shells that aren't named, such as most elements' outer s, or in no orbital, as between the atoms. Most metals' empty p shells aren't projected on, so their neighbours' counts and shares take in part of that weight.", "The d shell of La is wide enough to take in part of the neighbours' states, so its weight in the filled states and at the Fermi level can be too high.", "The f shell of La is empty in the free atom, so its count is mixed in from other states, and its weight in the filled states and at the Fermi level depends much on the projection.", "These states are calculated without spin–orbit coupling, which would split Pt 5d and Sb 5p."], "structure": {"origin_choice": 2, "cell": {"a": 4.684, "c": 10.493}, "sites": [["La", "2c", 0.25, 0.25, 0.2408], ["Pd", "2a", 0.75, 0.25, 0], ["Pt", "2c", 0.25, 0.25, 0.623], ["Sb", "2b", 0.75, 0.25, 0.5], ["Sb", "2c", 0.25, 0.25, 0.8724]], "relaxed_in": "r²SCAN", "starting_structure": "a guess, made by putting other elements into another crystal's structure, and relaxing or resizing it with learned potentials"}, "values": {"filled_shells": {"La 5d": {"electrons_per_atom": 2.1, "centre_eV": -2.59, "lower_mark_eV": -7.8, "upper_mark_eV": -0.5}, "La 4f": {"electrons_per_atom": 0.2, "centre_eV": -1.73, "lower_mark_eV": -4.9, "upper_mark_eV": -0.2}, "Pd 4d": {"electrons_per_atom": 9.4, "centre_eV": -3.24, "lower_mark_eV": -4.8, "upper_mark_eV": -1.6}, "Pt 5d": {"electrons_per_atom": 9.0, "centre_eV": -4.1, "lower_mark_eV": -5.8, "upper_mark_eV": -2.1}, "Sb 5s": {"electrons_per_atom": 1.6, "centre_eV": -10.01, "lower_mark_eV": -11.8, "upper_mark_eV": -3.5}, "Sb 5p": {"electrons_per_atom": 3.4, "centre_eV": -3.86, "lower_mark_eV": -6.4, "upper_mark_eV": -0.9}}, "states_at_the_fermi_level_per_eV_per_atom": 0.27, "mean_states_per_eV_per_atom_in_ranges_from_the_fermi_level": {"−1.5 to 0 eV": 0.55, "−0.3 to 0 eV": 0.37, "0 to 0.3 eV": 0.3, "0 to 1.5 eV": 0.47}, "shares_at_the_fermi_level_percent": {"Sb 5p": 34, "La 5d": 24, "Pd 4d": 14, "Pt 5d": 11, "La 4f": 6, "Sb 5s": 3, "the rest": 7}, "states_at_the_fermi_level_per_eV_per_atom_of_its_element": {"La 5d": 0.34, "La 4f": 0.082, "Pd 4d": 0.19, "Pt 5d": 0.15, "Sb 5s": 0.023, "Sb 5p": 0.23}}, "ground_state": {"method": "r²SCAN", "program": "our DFT code", "energy_above_hull_meV_per_atom": 3, "magnetic_order": "none"}, "notes_on_the_results": {"notes": ["Within 1.5 eV of the Fermi level the density of states, per eV and atom and averaged over about 0.1 eV, is highest (2.00) at the upper end of that range. Within 1.5 eV of the Fermi level it is lowest (0.27) at the Fermi level."]}, "run_times": {"this_property": ["Our DFT code, r²SCAN single point with density of states (10 atoms, 256 k-points, 1,372-point k-mesh for the density of states): 30 s on 16 vCPUs (AMD EPYC)."]}}